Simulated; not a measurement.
{"subject": "a clean grain boundary", "material": "MoP (WC type)", "boundary": "(11-24) twin boundary", "method": "Plane-wave PAW DFT in our DFT code, at 0 K, without vibrations or spin–orbit coupling. The cell is a periodic bicrystal of 68 atoms, with two equivalent boundaries about 12 Å apart. r²SCAN relaxed its atoms (to 0.01 eV/Å, from a shaken start in place of the program's test for saddles) and its third vector, with the other two held at r²SCAN's bulk lattice. The boundary's energy is the bicrystal's excess over the perfect crystal, on the same k-points in the plane. The work of separation is the energy to part one boundary into two faces in the same repeat, so it has no plastic work and no larger reconstruction. The faces are as the cut leaves them, and may keep part of the boundary. They may also be rough, or rebuild within that repeat as they relax. r²SCAN relaxed the faces on a coarser mesh, and their energy is on the bicrystal's. The values in PBEsol and RPBE are single points on r²SCAN's structures, scaled evenly to each method's own bulk volume. The bicrystal's mesh has 80 k-points, a Gaussian smearing of 0.15 eV is extrapolated to none, and the smooth cutoff's middle is 450 eV in r²SCAN, 450 eV in PBEsol and 450 eV in RPBE. The search for lower electronic states was on for these energies.", "search": "Potentials only proposed the structures. 565 trials, many with annealing, varied the grains' slide and the boundary's number of atoms, in repeats of up to 2 coincidence cells, at the crystal's own composition. Most ran on the learned potential NEP89, and the learned potential PET-MAD ranked the best. The first two searches, which were independent, ended on the same energy. r²SCAN relaxed 4 candidates, and this is the lowest that ended soundly, or the simplest within 0.003 J/m² plus 0.7% of it. The cut is the weakest that the potential found in 644 trials, in the boundary's own repeat and a larger one. It tried flat and wavy cuts, and others from annealing which side each atom goes to, on a fitted count of broken bonds.", "lab_check": "Our energies of conducting compounds' boundaries have no lab check, as we found no usable measurement.", "our_tests": "These are of samples from all our crystals. Of 62 boundaries searched again, about three times as long and from other seeds, 4 fell by 3 to 5% in energy and no other by over 1%. In 30, grains 1.7 times as thick changed the energy by 1.3% on average (at most 6.5%), and the excess volume by 0.03 Å (10% of its mean). Relaxing 13 again, with no symmetry and the program's own tolerances and test for saddles, left 12 within 0.5%, while one grain of the other transformed. On six, VASP's r²SCAN was within 3% of our DFT code's in the work of separation, and in the energy within 4%, or 0.003 J/m² for a twin of 0.02.", "doubts": ["Its work of separation is an upper bound, as a larger repeat or a further search may find a weaker cut."], "geometry": {"relation": "The upper grain is the lower one turned by 180° about the boundary's normal.", "disorientation_deg": 78, "lower_grain's_directions": {"x": "[1-100]", "y": "[22-4-3]"}, "r²SCAN_lattice_constants_A": [3.235, 3.235, 3.181], "in_series": ["twins by 180° on planes through [1-100], at 53° (twice the plane's angle to (0001))", "twins by 180° about the boundary's normal"]}, "boundary_energy_J_m2": {"r²SCAN": 1.825, "PBEsol": 1.811, "RPBE": 1.614}, "work_of_separation_J_m2": {"r²SCAN": 2.91, "PBEsol": 3.39, "RPBE": 2.32}, "agreement": "The methods agree on the sign of the boundary's energy, and span 12% of r²SCAN's value. The methods agree on the sign of the work of separation, and span 37% of r²SCAN's value.", "r²SCAN_plain_faces": {"about": "r²SCAN relaxed the perfect crystal's slab, 14 Å thick or more and in its smallest repeat, at the flat cut on this plane that the potential found weakest. Where the grains' planes differ, it's the mean of their two slabs. They weren't rebuilt, and here lie well above the faces that the boundary's own cut leaves. The work to those faces is the work of that cleaving less the boundary's energy.", "work_of_cleaving_the_perfect_crystal_J_m2": 5.31, "work_of_separation_to_those_faces_J_m2": 3.48}, "r²SCAN_form": {"about": "A bond joins unlike atoms within 3.07 Å, so any between like atoms go uncounted. An atom is disturbed if its nearest shells, of twelve or more atoms, lie, as a root mean square, over a tenth of the shortest bond from their places in either grain. A hole's radius is the distance from its middle to the nearest nucleus. Counts are for one boundary.", "excess_volume_A3_per_A2": 0.28, "repeat_in_coincidence_cells": 1, "repeat's_area_A2": 40.4, "the_boundary's_plane_is": "no mirror or glide plane", "disturbed_atoms_per_nm2": 39.6, "net_bonds_missing_per_nm2": 9.9, "bonds_cut_in_separation_per_nm2": 24.8, "shortest_distances_A": {"bicrystal": {"Mo–Mo": 2.99, "Mo–P": 2.35, "P–P": 2.66}, "bulk": {"Mo–Mo": 3.18, "Mo–P": 2.45, "P–P": 3.18}}, "roomiest_hole's_radius_A": {"bicrystal": 2.12, "bulk": 2.03}}, "r²SCAN_sites": {"about": "The 8 most disturbed of the boundary's unlike sites, and then the bulk's.", "columns": ["element", "height_over_the_boundary_A", "in_each_repeat", "bonds", "shortest_bond_A", "mean_bond_A", "voronoi_volume_A3", "bader_charge_e"], "rows": [["P", 0.58, 2, 5, 2.35, 2.43, 15.3, -0.72], ["Mo", 0.53, 2, 5, 2.35, 2.4, 15.0, 0.71], ["P", 1.04, 2, 6, 2.35, 2.55, 15.8, -0.81], ["Mo", 1.3, 2, 6, 2.39, 2.54, 15.2, 0.78], ["Mo", 1.95, 2, 5, 2.36, 2.43, 15.3, 0.74], ["P", 1.98, 2, 5, 2.4, 2.45, 15.3, -0.66], ["Mo", 2.58, 2, 6, 2.4, 2.48, 14.6, 0.82], ["P", 2.63, 2, 6, 2.39, 2.43, 14.2, -0.88], ["Mo", "bulk", null, 6, 2.45, 2.45, 14.4, 0.81], ["P", "bulk", null, 6, 2.45, 2.45, 14.4, -0.81]]}, "r²SCAN_other_forms": [{"repeat_in_coincidence_cells": 1, "boundary_energy_J_m2": 1.999, "excess_volume_A3_per_A2": 0.55}, {"repeat_in_coincidence_cells": 2, "boundary_energy_J_m2": 2.137, "excess_volume_A3_per_A2": 0.57}], "r²SCAN_structure": {"about": "The relaxed bicrystal, in Cartesian Å. One boundary lies at z = 12.41, and the other at about 0.", "cell": [[5.604, 0.0, 0.0], [0.0, 7.21, 0.0], [0.0, 0.0, 24.817]], "atoms": ["Mo 3.73 1.04 0.53", "P 5.40 4.63 0.58", "P 2.85 6.13 1.04", "Mo 0.94 2.48 1.30", "Mo 3.62 3.92 1.95", "P 0.05 0.29 1.98", "Mo 0.97 5.37 2.58", "P 2.79 1.76 2.63", "Mo 3.72 6.81 3.34", "P 5.56 3.21 3.35", "P 2.81 4.67 4.07", "Mo 0.94 1.06 4.10", "P 5.60 6.12 4.76", "Mo 3.72 2.50 4.78", "Mo 0.93 3.97 5.47", "P 2.80 0.34 5.49", "P 5.59 1.80 6.20", "Mo 3.74 5.41 6.20", "P 2.80 3.27 6.92", "Mo 0.93 6.85 6.94", "Mo 3.72 1.10 7.63", "P 5.60 4.70 7.65", "Mo 0.94 2.55 8.31", "P 2.81 6.15 8.34", "P 5.56 0.39 9.06", "Mo 3.72 4.00 9.07", "P 2.79 1.84 9.78", "Mo 0.97 5.45 9.83", "P 0.05 3.31 10.43", "Mo 3.62 6.89 10.46", "Mo 0.94 1.13 11.11", "P 2.85 4.68 11.37", "P 5.40 6.18 11.83", "Mo 3.73 2.57 11.88", "Mo 1.87 6.17 12.94", "P 0.20 2.58 12.98", "P 2.75 1.08 13.45", "Mo 4.67 4.73 13.71", "Mo 1.98 3.29 14.36", "P 5.55 6.92 14.39", "Mo 4.63 1.85 14.99", "P 2.81 5.45 15.03", "Mo 1.89 0.40 15.75", "P 0.05 4.00 15.76", "P 2.79 2.54 16.48", "Mo 4.67 6.15 16.51", "P 0.00 1.09 17.17", "Mo 1.88 4.71 17.19", "Mo 4.68 3.24 17.88", "P 2.80 6.87 17.90", "P 0.01 5.41 18.61", "Mo 1.86 1.80 18.61", "P 2.80 3.94 19.33", "Mo 4.68 0.36 19.34", "Mo 1.88 6.11 20.03", "P 0.00 2.51 20.05", "Mo 4.67 4.66 20.72", "P 2.79 1.06 20.75", "P 0.05 6.82 21.47", "Mo 1.89 3.21 21.48", "P 2.81 5.37 22.19", "Mo 4.63 1.76 22.24", "P 5.55 3.90 22.84", "Mo 1.98 0.32 22.87", "Mo 4.67 6.08 23.52", "P 2.75 2.53 23.78", "P 0.20 1.03 24.24", "Mo 1.87 4.64 24.29"]}, "run_times": ["search for the boundary's low forms, on the learned potential NEP89 (in LAMMPS) and the learned potential PET-MAD, 2 runs: 325 to 552 s each on 16 vCPUs (AMD EPYC).", "r²SCAN relaxation of the bulk, in our DFT code (2 atoms): 25 s on 16 vCPUs (AMD EPYC).", "r²SCAN relaxation of one form of the boundary, with single points of it and of the perfect crystal, in our DFT code, 3 runs (68 to 72 atoms): 137 to 209 s each on 16 vCPUs (AMD EPYC).", "r²SCAN relaxation of one form of the boundary, with single points of it and of the perfect crystal, in our DFT code (136 atoms): 194 s on 32 vCPUs (AMD EPYC).", "r²SCAN single points of the bicrystal and the perfect crystal, in our DFT code, 2 runs (34 to 68 atoms): 397 to 978 s each on 16 vCPUs (AMD EPYC, Intel Xeon).", "search for the weakest cut, on the learned potential PET-MAD, 2 runs (68 to 136 atoms): 80 to 86 s each on 16 vCPUs (Intel Xeon).", "r²SCAN relaxation and single point of the cleaved cell, in our DFT code, 3 runs (40 to 68 atoms): 1,074 to 5,006 s each on 16 vCPUs (AMD EPYC, Intel Xeon).", "search for the weakest cut, by annealing on broken bonds and then on the learned potential PET-MAD, 2 runs (68 to 136 atoms): 164 to 171 s each on 16 vCPUs (AMD EPYC, Intel Xeon).", "r²SCAN relaxation and single point of the cleaved cell, in our DFT code (68 atoms): 36 s on one H100.", "PBEsol relaxation of the bulk, in our DFT code (2 atoms): 21 s on 16 vCPUs (AMD EPYC).", "PBEsol single points of the bicrystal and the perfect crystal, in our DFT code (34 atoms): 285 s on 16 vCPUs (Intel Xeon 6975P-C).", "PBEsol single point of the cleaved cell, in our DFT code (68 atoms): 16 s on one H100.", "RPBE relaxation of the bulk, in our DFT code (2 atoms): 25 s on 16 vCPUs (AMD EPYC).", "RPBE single points of the bicrystal and the perfect crystal, in our DFT code (68 atoms): 364 s on 16 vCPUs (Intel Xeon).", "RPBE single point of the cleaved cell, in our DFT code (68 atoms): 18 s on one H100.", "r²SCAN single points of the bicrystal and the perfect crystal, in our DFT code (136 atoms): 2,015 s on 32 vCPUs (AMD EPYC 9755).", "search for the perfect crystal's weakest flat cut, on the learned potential PET-MAD (40 atoms): 23 s on 8 vCPUs (AMD EPYC)."]}